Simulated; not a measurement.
{"series": "Co clusters on bare wurtzite ZnO(10-10)", "what_changes": "the number of atoms", "about": "These values are gathered from the members' own records, and the series may have further members that aren't given here. A pair of members is compared in the methods that have both. The methods disagree on it if two put it in opposite orders, each by more than any stated margin, and it's otherwise too close to tell if one is within that margin. Signs are counted likewise. A percentage is null where the mean size is within the margin. Agreement between methods doesn't show that they're right.", "quantities": [{"quantity": "binding of the last atom, against a lone adatom, in eV", "methods_and_checks": ["Slab DFT in our DFT code, on the lowest flat and heaped clusters that a search with learned potentials and DFT found. Each semilocal method relaxed those, and any hybrid's or VASP's values are single points. A positive binding is a gain. One that breaks or much stretches a bond of the slab counts as reacted, and is used only where no other was found, or where most clusters react. A cluster is heaped if an atom sits on top of others, or stands over 1.2 Å above one and clearly further from the slab, so an upright one counts. Any other is called flat, and can be tilted, puckered or even three-dimensional. Either may be a saddle. This method missed our own marks against measurements. In r²SCAN+rVV10, dimers' binding on metals had a median error of 47% (0.09 eV; always guessing the measured median gives 34%), too strong in 6 of 14, with the right sign in 10 of 11 changes over 0.1 eV. Lone atoms' binding, nearly all on metals, had a median error of 26% (0.53 eV; always guessing the measured median gives 15%), too strong in 21 of 26, with the right sign in 48 of 62 changes over 0.1 eV. Whether the flat cluster of six is the lower gave the observed wetting in 50 of 59 pairs, and wrongly said 'wets' in 9 and 'does not wet' in 0, while guessing that metals alone are wetted gets 50. No nitride, silica or passivated face was among these. The search can miss a form's lowest cluster, and the slab, its mesh or a sheet's cell can be too small. A search of twice the effort from another seed, on 25 random pairs whose surface mostly stays intact, ended over 0.1 eV lower for 8 of 129 structures and as much higher for 1 (by at most 1.2 eV, or 11% of that one's binding against free atoms). It found 6 forms that the first hadn't, and missed 3. With a denser mesh (and a metal one layer thicker) or a wider sheet, the binding per atom of 12 clusters of four against free atoms moved by at most 0.09 eV (2%). Heaped less flat moved by at most 0.11 eV (10% of its mean size), but for one case whose new search missed the lowest heap, by 2.0 eV."], "members": [{"member": "2 atoms", "note": "In PBEsol and rev-vdW-DF2 its lone adatom is another, from a wider search. Its own record lists doubts.", "r²SCAN+rVV10": 0.85, "PBEsol": 0.81, "rev-vdW-DF2": 1.05, "HSE06+D3(BJ)": 0.08}, {"member": "3 atoms", "note": "A reacted structure lies 0.5 eV lower in r²SCAN+rVV10. In PBEsol and rev-vdW-DF2 its lone adatom is another, from a wider search. Its own record lists doubts.", "r²SCAN+rVV10": 0.91, "PBEsol": 1.3, "rev-vdW-DF2": 1.17}, {"member": "4 atoms", "note": "Its flat form's atoms differ in height by 0.9 Å, so that form isn't a level layer. A reacted structure lies 0.5 eV lower in r²SCAN+rVV10. In PBEsol and rev-vdW-DF2 its lone adatom is another, from a wider search. Its own record lists doubts.", "r²SCAN+rVV10": 1.01, "PBEsol": 1.04, "rev-vdW-DF2": 0.93}, {"member": "5 atoms", "note": "A reacted structure lies 0.5 eV lower in r²SCAN+rVV10. In PBEsol and rev-vdW-DF2 its lone adatom is another, from a wider search. Its own record lists doubts.", "r²SCAN+rVV10": 1.16, "PBEsol": 1.61, "rev-vdW-DF2": 1.44}, {"member": "6 atoms", "note": "Its flat form's atoms differ in height by 1.1 Å, so that form isn't a level layer. A reacted structure lies 0.3 eV lower in r²SCAN+rVV10. In PBEsol and rev-vdW-DF2 its lone adatom is another, from a wider search. Its own record lists doubts.", "r²SCAN+rVV10": 1.32, "PBEsol": 1.24, "rev-vdW-DF2": 1.26}], "agreement": {"margin": 0.05, "all methods": {"on_each_member's_sign": {"agree": 5, "disagree": 0}, "on_each_pair's_order": {"agree": 6, "disagree": 4}}, "PBEsol against r²SCAN+rVV10": {"on_each_member's_sign": {"agree": 5, "disagree": 0}, "on_each_pair's_order": {"agree": 7, "disagree": 3}, "mean_difference": 0.15, "mean_absolute_difference_as_percent_of_the_mean_size": 18.9, "mean_absolute_difference_in_changes_between_members_as_percent_of_their_mean_size": 125.2}, "rev-vdW-DF2 against r²SCAN+rVV10": {"on_each_member's_sign": {"agree": 5, "disagree": 0}, "on_each_pair's_order": {"agree": 7, "disagree": 3}, "mean_difference": 0.12, "mean_absolute_difference_as_percent_of_the_mean_size": 16.8, "mean_absolute_difference_in_changes_between_members_as_percent_of_their_mean_size": 87.4}}}, {"quantity": "energy per atom over the bulk metal, in eV", "methods_and_checks": ["Slab DFT in our DFT code, on the lowest flat and heaped clusters that a search with learned potentials and DFT found. Each semilocal method relaxed those, and any hybrid's or VASP's values are single points. A positive binding is a gain. One that breaks or much stretches a bond of the slab counts as reacted, and is used only where no other was found, or where most clusters react. A cluster is heaped if an atom sits on top of others, or stands over 1.2 Å above one and clearly further from the slab, so an upright one counts. Any other is called flat, and can be tilted, puckered or even three-dimensional. Either may be a saddle. This method missed our own marks against measurements. In r²SCAN+rVV10, dimers' binding on metals had a median error of 47% (0.09 eV; always guessing the measured median gives 34%), too strong in 6 of 14, with the right sign in 10 of 11 changes over 0.1 eV. Lone atoms' binding, nearly all on metals, had a median error of 26% (0.53 eV; always guessing the measured median gives 15%), too strong in 21 of 26, with the right sign in 48 of 62 changes over 0.1 eV. Whether the flat cluster of six is the lower gave the observed wetting in 50 of 59 pairs, and wrongly said 'wets' in 9 and 'does not wet' in 0, while guessing that metals alone are wetted gets 50. No nitride, silica or passivated face was among these. The search can miss a form's lowest cluster, and the slab, its mesh or a sheet's cell can be too small. A search of twice the effort from another seed, on 25 random pairs whose surface mostly stays intact, ended over 0.1 eV lower for 8 of 129 structures and as much higher for 1 (by at most 1.2 eV, or 11% of that one's binding against free atoms). It found 6 forms that the first hadn't, and missed 3. With a denser mesh (and a metal one layer thicker) or a wider sheet, the binding per atom of 12 clusters of four against free atoms moved by at most 0.09 eV (2%). Heaped less flat moved by at most 0.11 eV (10% of its mean size), but for one case whose new search missed the lowest heap, by 2.0 eV."], "members": [{"member": "2 atoms", "note": "In PBEsol and rev-vdW-DF2 its lone adatom is another, from a wider search. Its own record lists doubts.", "r²SCAN+rVV10": 1.99, "PBEsol": 2.38, "rev-vdW-DF2": 2.06}, {"member": "3 atoms", "note": "A reacted structure lies 0.5 eV lower in r²SCAN+rVV10. In PBEsol and rev-vdW-DF2 its lone adatom is another, from a wider search. Its own record lists doubts.", "r²SCAN+rVV10": 1.83, "PBEsol": 2.08, "rev-vdW-DF2": 1.85}, {"member": "4 atoms", "note": "Its flat form's atoms differ in height by 0.9 Å, so that form isn't a level layer. A reacted structure lies 0.5 eV lower in r²SCAN+rVV10. In PBEsol and rev-vdW-DF2 its lone adatom is another, from a wider search. Its own record lists doubts.", "r²SCAN+rVV10": 1.72, "PBEsol": 2.0, "rev-vdW-DF2": 1.8}, {"member": "5 atoms", "note": "A reacted structure lies 0.5 eV lower in r²SCAN+rVV10. In PBEsol and rev-vdW-DF2 its lone adatom is another, from a wider search. Its own record lists doubts.", "r²SCAN+rVV10": 1.63, "PBEsol": 1.84, "rev-vdW-DF2": 1.67}, {"member": "6 atoms", "note": "Its flat form's atoms differ in height by 1.1 Å, so that form isn't a level layer. A reacted structure lies 0.3 eV lower in r²SCAN+rVV10. In PBEsol and rev-vdW-DF2 its lone adatom is another, from a wider search. Its own record lists doubts.", "r²SCAN+rVV10": 1.54, "PBEsol": 1.79, "rev-vdW-DF2": 1.61}], "agreement": {"margin": 0.04, "all methods": {"on_each_member's_sign": {"agree": 5, "disagree": 0}, "on_each_pair's_order": {"agree": 10, "disagree": 0}}, "PBEsol against r²SCAN+rVV10": {"on_each_member's_sign": {"agree": 5, "disagree": 0}, "on_each_pair's_order": {"agree": 10, "disagree": 0}, "mean_difference": 0.276, "mean_absolute_difference_as_percent_of_the_mean_size": 15.8, "mean_absolute_difference_in_changes_between_members_as_percent_of_their_mean_size": 35.5}, "rev-vdW-DF2 against r²SCAN+rVV10": {"on_each_member's_sign": {"agree": 5, "disagree": 0}, "on_each_pair's_order": {"agree": 10, "disagree": 0}, "mean_difference": 0.056, "mean_absolute_difference_as_percent_of_the_mean_size": 3.2, "mean_absolute_difference_in_changes_between_members_as_percent_of_their_mean_size": 13.6}}}, {"quantity": "heaped less flat, for the whole cluster (positive if flat is lower), in eV", "methods_and_checks": ["Slab DFT in our DFT code, on the lowest flat and heaped clusters that a search with learned potentials and DFT found. Each semilocal method relaxed those, and any hybrid's or VASP's values are single points. A positive binding is a gain. One that breaks or much stretches a bond of the slab counts as reacted, and is used only where no other was found, or where most clusters react. A cluster is heaped if an atom sits on top of others, or stands over 1.2 Å above one and clearly further from the slab, so an upright one counts. Any other is called flat, and can be tilted, puckered or even three-dimensional. Either may be a saddle. This method missed our own marks against measurements. In r²SCAN+rVV10, dimers' binding on metals had a median error of 47% (0.09 eV; always guessing the measured median gives 34%), too strong in 6 of 14, with the right sign in 10 of 11 changes over 0.1 eV. Lone atoms' binding, nearly all on metals, had a median error of 26% (0.53 eV; always guessing the measured median gives 15%), too strong in 21 of 26, with the right sign in 48 of 62 changes over 0.1 eV. Whether the flat cluster of six is the lower gave the observed wetting in 50 of 59 pairs, and wrongly said 'wets' in 9 and 'does not wet' in 0, while guessing that metals alone are wetted gets 50. No nitride, silica or passivated face was among these. The search can miss a form's lowest cluster, and the slab, its mesh or a sheet's cell can be too small. A search of twice the effort from another seed, on 25 random pairs whose surface mostly stays intact, ended over 0.1 eV lower for 8 of 129 structures and as much higher for 1 (by at most 1.2 eV, or 11% of that one's binding against free atoms). It found 6 forms that the first hadn't, and missed 3. With a denser mesh (and a metal one layer thicker) or a wider sheet, the binding per atom of 12 clusters of four against free atoms moved by at most 0.09 eV (2%). Heaped less flat moved by at most 0.11 eV (10% of its mean size), but for one case whose new search missed the lowest heap, by 2.0 eV."], "members": [{"member": "3 atoms", "note": "A reacted structure lies 0.5 eV lower in r²SCAN+rVV10. In PBEsol and rev-vdW-DF2 its lone adatom is another, from a wider search. Its own record lists doubts.", "r²SCAN+rVV10": 0.95, "PBEsol": 1.1}, {"member": "4 atoms", "note": "Its flat form's atoms differ in height by 0.9 Å, so that form isn't a level layer. A reacted structure lies 0.5 eV lower in r²SCAN+rVV10. In PBEsol and rev-vdW-DF2 its lone adatom is another, from a wider search. Its own record lists doubts.", "r²SCAN+rVV10": 0.22, "PBEsol": 0.1, "rev-vdW-DF2": 0.05, "HSE06+D3(BJ)": 0.48}, {"member": "5 atoms", "note": "A reacted structure lies 0.5 eV lower in r²SCAN+rVV10. In PBEsol and rev-vdW-DF2 its lone adatom is another, from a wider search. Its own record lists doubts.", "r²SCAN+rVV10": 0.04, "PBEsol": -0.56, "rev-vdW-DF2": -0.38}, {"member": "6 atoms", "note": "Its flat form's atoms differ in height by 1.1 Å, so that form isn't a level layer. A reacted structure lies 0.3 eV lower in r²SCAN+rVV10. In PBEsol and rev-vdW-DF2 its lone adatom is another, from a wider search. Its own record lists doubts.", "r²SCAN+rVV10": 0.11, "PBEsol": -0.05, "rev-vdW-DF2": 0.03, "HSE06+D3(BJ)": 0.4}], "agreement": {"margin": 0.05, "all methods": {"on_each_member's_sign": {"agree": 1, "disagree": 0, "too_close_to_tell": 3}, "on_each_pair's_order": {"agree": 5, "disagree": 0, "too_close_to_tell": 1}}, "PBEsol against r²SCAN+rVV10": {"on_each_member's_sign": {"agree": 2, "disagree": 0, "too_close_to_tell": 2}, "on_each_pair's_order": {"agree": 6, "disagree": 0}, "mean_difference": -0.182, "mean_absolute_difference_as_percent_of_the_mean_size": 78.0, "mean_absolute_difference_in_changes_between_members_as_percent_of_their_mean_size": 80.6}, "rev-vdW-DF2 against r²SCAN+rVV10": {"on_each_member's_sign": {"agree": 0, "disagree": 0, "too_close_to_tell": 3}, "on_each_pair's_order": {"agree": 2, "disagree": 0, "too_close_to_tell": 1}, "mean_difference": -0.223, "mean_absolute_difference_as_percent_of_the_mean_size": 181.1, "mean_absolute_difference_in_changes_between_members_as_percent_of_their_mean_size": 188.9}, "HSE06+D3(BJ) against r²SCAN+rVV10": {"on_each_member's_sign": {"agree": 2, "disagree": 0}, "on_each_pair's_order": {"agree": 1, "disagree": 0}, "mean_difference": 0.275, "mean_absolute_difference_as_percent_of_the_mean_size": 166.7, "mean_absolute_difference_in_changes_between_members_as_percent_of_their_mean_size": 27.3}}}]}